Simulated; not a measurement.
{"property": "nucleation of a metal on a surface: a small cluster, flat against heaped", "metal": "Sn", "atoms": 4, "substrate": "Pt(111)", "series": ["Sn clusters on Pt(111), by the number of atoms", "Clusters of 4 atoms on Pt(111), by the metal", "Clusters of 4 Sn atoms, by the substrate"], "slab": "The slab was cut from the bulk crystal, and its lowest 32 atoms are held. Its cell has 64 atoms.", "method": "Plane-wave PAW DFT, with a dipole correction, a 3×3 k-mesh and 0.15 eV of Gaussian smearing, from which the energies are extrapolated to none. r²SCAN+rVV10 (cutoff 570 eV) chose the structures. RPBE (420 eV) and PBEsol (420 eV) relaxed those again wherever they give a value, with no wider search. Each of these has its own lattice constant. In the DFT code each final energy had a search for lower electronic states with collinear spins, which doesn't try every magnetic order. There is no spin–orbit, zero-point or thermal term, and no vibrations were calculated. The free atom is in each method's lowest state, which needn't be the real atom's.", "search": "The learned potentials PET-MAD-S v1.6.0 and PET-OMat-S v1.0.0 (with D3) relaxed 200 random, grown and altered starts, and any that split or came within 4.3 Å of its periodic image was dropped. r²SCAN+rVV10 at 450 eV on a 2×2 k-mesh shifted off Γ began to relax 12 of their low structures, and went on with 6, of which 3 had the full settings. A potential also chose some of the relaxations' steps, but every structure here ends on DFT's own forces (at most 0.06 eV/Å, or 0.08 in the other relaxed methods).", "definitions": "A cluster is heaped if an atom sits on top of others, or stands over 1.2 Å above one and clearly further from the slab, so an upright one counts. Any other is called flat, and can be tilted, puckered or even three-dimensional. Either may be a saddle. One under which a bond of the slab has parted counts apart, as reacted. Reactions, alloying and defects weren't searched for. But for their difference, the energies are of the lower of flat and heaped, and a positive binding is a gain.", "known_errors": "This method missed our own marks against measurements. In r²SCAN+rVV10, dimers' binding on metals had a median error of 47% (0.09 eV; always guessing the measured median gives 34%), too strong in 6 of 14, with the right sign in 10 of 11 changes over 0.1 eV. Lone atoms' binding, nearly all on metals, had a median error of 26% (0.53 eV; always guessing the measured median gives 15%), too strong in 21 of 26, with the right sign in 48 of 62 changes over 0.1 eV. Whether the flat cluster of six is the lower gave the observed wetting in 50 of 59 pairs, and wrongly said 'wets' in 9 and 'does not wet' in 0, while guessing that metals alone are wetted gets 50. No nitride, silica or passivated face was among these. A search of twice the effort from another seed, on 25 random pairs of this sort, ended over 0.1 eV lower for 8 of 129 structures and as much higher for 1 (by at most 1.2 eV, or 11% of that one's binding against free atoms). It found 6 forms that the first hadn't, and missed 3. With a denser mesh (and a metal one layer thicker) or a wider sheet, the binding per atom of 12 clusters of four against free atoms moved by at most 0.09 eV (2%). Heaped less flat moved by at most 0.11 eV (10% of its mean size), but for one case whose new search missed the lowest heap, by 2.0 eV.", "doubts": ["Some of these results are doubtful; see the notes after them."], "energies_eV": {"heaped less flat, for the whole cluster (positive if flat is lower)": {"r²SCAN+rVV10": 2.52, "RPBE": 2.15, "PBEsol": 2.28}, "binding per atom, against lone adatoms": {"r²SCAN+rVV10": -0.25, "RPBE": -0.26, "PBEsol": -0.23}, "binding of the last atom, against a lone adatom": {"r²SCAN+rVV10": -0.44, "RPBE": -0.46, "PBEsol": -0.4}, "binding per atom, against free atoms": {"r²SCAN+rVV10": 5.19, "RPBE": 4.25, "PBEsol": 5.17}, "binding against two clusters, of 2 and 2 atoms": {"r²SCAN+rVV10": -0.55, "RPBE": -0.57, "PBEsol": -0.49}}, "agreement_on_the_sign": {"heaped less flat, for the whole cluster (positive if flat is lower)": "all 3 methods agree", "binding per atom, against lone adatoms": "all 3 methods agree"}, "structures_in_r²SCAN+rVV10": {"surface_cell_ang": [[11.1, 0.0], [5.55, 9.62]], "flat": {"shape": "planar", "raised_atoms": 0, "distances_between_neighbours_ang": [3.37, 3.54, 3.57], "each_atom's_nearest_in_the_slab_ang": ["Pt 2.59, Pt 2.62, Pt 2.80", "Pt 2.60, Pt 2.69, Pt 2.70", "Pt 2.60, Pt 2.62, Pt 2.74", "Pt 2.58, Pt 2.70, Pt 2.73"], "heights_over_the_clean_slab's_highest_atom_but_H_ang": [2.18, 2.21, 2.17, 2.21], "largest_move_of_a_slab_atom_but_H_ang": 0.16, "bader_charge_e": 2.87, "atoms'_Hirshfeld_moments_muB": [0.0, 0.0, 0.0, 0.0], "moment_of_the_cell_muB": 0.0, "work_function_eV": 4.62, "binding_within_the_cluster_lifted_off_and_frozen_eV": 4.27, "binding_of_that_frozen_cluster_to_the_slab_eV": 16.49, "distance_to_its_periodic_image_ang": 4.9, "atoms_from_its_middle_ang": ["Sn -3.22 1.73 -0.02", "Sn 1.03 0.79 0.02", "Sn 4.00 -1.19 -0.02", "Sn -1.81 -1.33 0.02"], "nearest_slab_atoms_ang": ["Pt -1.77 -2.72 -2.16", "Pt -4.61 2.22 -2.14", "Pt 1.02 2.25 -2.13", "Pt 3.78 -2.71 -2.13", "Pt 5.20 -0.20 -2.12", "Pt -1.73 2.23 -2.11", "Pt 2.41 -0.24 -2.04", "Pt -0.37 -0.25 -2.04", "Pt -3.18 -0.22 -2.03"]}, "heaped": {"shape": "three-dimensional", "raised_atoms": 1, "distances_between_neighbours_ang": [2.91, 3.02, 3.03, 3.34, 3.54], "each_atom's_nearest_in_the_slab_ang": ["Pt 2.58, Pt 2.60, Pt 2.77", "Pt 2.59, Pt 2.62, Pt 2.70", "Pt 2.53, Pt 2.67, Pt 2.71", "Pt 4.22"], "heights_over_the_clean_slab's_highest_atom_but_H_ang": [2.14, 2.14, 2.13, 4.14], "largest_move_of_a_slab_atom_but_H_ang": 0.16, "bader_charge_e": 2.12, "atoms'_Hirshfeld_moments_muB": [0.0, 0.0, 0.0, 0.0], "moment_of_the_cell_muB": 0.0, "work_function_eV": 4.38, "binding_within_the_cluster_lifted_off_and_frozen_eV": 7.52, "binding_of_that_frozen_cluster_to_the_slab_eV": 10.72, "distance_to_its_periodic_image_ang": 6.9, "atoms_from_its_middle_ang": ["Sn 1.92 1.27 -0.50", "Sn -2.36 0.27 -0.50", "Sn 0.53 -1.77 -0.51", "Sn -0.09 0.23 1.50"], "nearest_slab_atoms_ang": ["Pt 0.52 -3.19 -2.61", "Pt 3.37 1.77 -2.56", "Pt -2.28 1.82 -2.57", "Pt 0.46 1.80 -2.59", "Pt -3.69 -0.71 -2.53", "Pt 1.96 -0.66 -2.48", "Pt -0.88 -0.68 -2.55"]}}, "lone_adatom": {"binding_against_the_free_atom_eV": {"r²SCAN+rVV10": 5.44, "RPBE": 4.51, "PBEsol": 5.41}, "in_r²SCAN+rVV10": {"each_atom's_nearest_in_the_slab_ang": ["Pt 2.64, Pt 2.64, Pt 2.64"], "heights_over_the_clean_slab's_highest_atom_but_H_ang": [2.13], "largest_move_of_a_slab_atom_but_H_ang": 0.1, "bader_charge_e": 0.83, "atoms'_Hirshfeld_moments_muB": [0.0], "moment_of_the_cell_muB": 0.0, "work_function_eV": 5.31}}, "free_atom's_unpaired_electrons": {"r²SCAN+rVV10": 2.0, "RPBE": 2.0, "PBEsol": 2.0}, "clean_slab_in_r²SCAN+rVV10": {"work_function_eV": 5.83}, "other_runs": "Those of the lone adatom, the clean slab and the other references are in this pair's record of two atoms, and each smaller cluster's in its own.", "notes_on_the_results": {"doubts": ["The program questioned the state or energy of the lone adatom in r²SCAN+rVV10 (unconfirmed_nonmagnetic_state), the flat cluster of 3 in r²SCAN+rVV10 (unconfirmed_nonmagnetic_state), the heaped cluster of 3 in r²SCAN+rVV10 (unconfirmed_state), the flat cluster in r²SCAN+rVV10 (unconfirmed_nonmagnetic_state), the heaped cluster in r²SCAN+rVV10 (unconfirmed_nonmagnetic_state), the clean slab in r²SCAN+rVV10 (unconfirmed_nonmagnetic_state) and the free atom in PBEsol (fractionally_occupied_shell)."]}, "run_times": ["search for a cluster's structures on the learned potential PET-MAD-S v1.6.0 (68 atoms): 316 s on 8 vCPUs (Intel Xeon).", "search for a cluster's structures on the learned potential PET-OMat-S v1.0.0 (68 atoms): 359 s on 8 vCPUs (AMD EPYC).", "r²SCAN+rVV10 points of a first look at a cluster (first steps chosen on PET-MAD-S v1.6.0, corrected to them), in the DFT code, 9 runs (68 atoms): 18 to 20 s each on one H100.", "r²SCAN+rVV10 points of a first look at a cluster (first steps chosen on PET-OMat-S v1.0.0, corrected to them), in the DFT code, 3 runs (68 atoms): 16 to 17 s each on one H100.", "r²SCAN+rVV10 points that relax a cluster (first steps chosen on PET-OMat-S v1.0.0, corrected to them), in the DFT code, 2 runs (68 atoms): 14 s each on one H100.", "r²SCAN+rVV10 points that relax a cluster, with the search for lower states (first steps chosen on PET-MAD-S v1.6.0, corrected to them), in the DFT code, 2 runs (68 atoms): 79 to 83 s each on one H100.", "r²SCAN+rVV10 points that relax a cluster, with the search for lower states (first steps chosen on PET-OMat-S v1.0.0, corrected to them), in the DFT code (68 atoms): 79 s on one H100.", "RPBE points that relax a cluster, with the search for lower states (first steps chosen on PET-MAD-S v1.6.0, corrected to them), in the DFT code, 2 runs (68 atoms): 26 to 33 s each on one H100.", "PBEsol points that relax a cluster, with the search for lower states (first steps chosen on PET-MAD-S v1.6.0, corrected to them), in the DFT code, 2 runs (68 atoms): 27 to 28 s each on one H100.", "r²SCAN+rVV10 single points of a cluster lifted off its slab, with the search for lower states, in the DFT code, 2 runs (4 atoms): 11 to 15 s each on one H100."]}